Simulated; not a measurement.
{"formula": "Zr2MnZn", "space_group": "P4/mmm", "property": "plasma frequency and Fermi velocity", "method": {"name": "r²SCAN", "program": "The DFT code and BoltzTraP2 26.3.1", "known_error": "In our tests on 28 metals, its plasma frequencies missed the measured ones by 13% in the median and were mostly too high, most of all in the magnets Fe and FeSn, at 1.7 and 2.6 times the measured."}, "notes": ["BoltzTraP2 interpolated the bands from 360 irreducible k-points. The sums over the Fermi surface are at 300 K, without spin–orbit coupling. The plasma frequency is Drude's, unscreened. All electrons are taken to have one mean free path λ, which isn't calculated. Correlations that make electrons heavier are left out.", "These are the figures of the magnetic order that is given, and can change much with that order.", "The remaining notes are on the crystal's structure and ground state.", "r²SCAN can give a metal moments that are too large, or that the real one lacks, and can choose the wrong order."], "caution": "The crystal's structure or ground state is in some doubt; see the notes after the results.", "structure": {"cell": {"a": 3.273, "c": 6.95}, "sites": [["Zr", "2g", 0, 0, 0.2483], ["Mn", "1c", 0.5, 0.5, 0], ["Zn", "1d", 0.5, 0.5, 0.5]], "relaxed_in": "r²SCAN", "starting_structure": "a guess, made by putting other elements into a known structure and scaling its cell"}, "values": {"plasma_frequency_eV": 3.67, "rms_fermi_velocity_1e5_m_per_s": 3.62, "resistivity_times_mean_free_path_1e-16_ohm_m2": 14.0, "lowest_plasma_frequency_eV": 2.31, "highest_plasma_frequency_eV": 4.19, "resistivity_times_mean_free_path_along_best_axis_1e-16_ohm_m2": 10.8, "resistivity_times_mean_free_path_along_worst_axis_1e-16_ohm_m2": 34.5}, "ground_state": {"method": "r²SCAN", "program": "dft", "energy_above_hull_meV_per_atom": 72, "magnetic_order": "antiferromagnetic"}, "notes_on_the_results": {"notes": ["The plasma frequency is 4.19 eV in the ab plane and 2.31 along c, with a root mean square of 3.67. On their own k-mesh, these sums have 0.73 states per eV and atom at the Fermi level.", "The resistivity times λ is 10.8 × 10⁻¹⁶ Ω m² in the ab plane and 34.5 along c, with a harmonic mean of 14.0.", "The remaining notes are on the crystal's structure and ground state.", "Against the structure on which the magnetic orders were first compared, the lowest one's relaxation strains the crystal by up to 2.7%."]}, "run_times": {"this_property": ["r²SCAN single point with band energies, 5 runs (8 atoms, 1,452 k-points, spin-polarised): from 17 s (bands at 144 k-points) to 29 s (bands at 320 k-points) on 16 vCPUs (AMD EPYC), summing to 1.9 min.", "BoltzTraP2, band interpolation and Boltzmann transport, 3 runs (8 atoms, 16 bands): from 6 s (63 irreducible k-points) to 7 s (360 irreducible k-points) on 4 vCPUs (AMD EPYC), summing to 19 s.", "Together these used 31 vCPU-minutes."]}}